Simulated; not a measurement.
{"series": "Selective deposition: HfCp₂Cl₂ [dichlorobis(cyclopentadienyl)hafnium] on a layer of AcOH [acetic acid] on each surface", "what_changes": "the surface", "about": "These values are gathered from the members' own records, and the series may have further members that aren't given here. A pair of members is compared in the methods that have both. The methods disagree on it if two put it in opposite orders, each by more than any stated margin, and it's otherwise too close to tell if one is within that margin. Signs are counted likewise. A percentage is null where the mean size is within the margin. Agreement between methods doesn't show that they're right.", "quantities": [{"quantity": "the whole precursor's adsorption energy on the full layer, in eV", "methods_and_checks": ["Plane-wave PAW DFT on slabs in the DFT code. Learned potentials proposed the structures, r²SCAN+rVV10 converged them, and any other method is a single point on those. Energies have no zero-point terms. Each member has the fastest of its searched reactions, by transition-state theory at 250 °C and 10 Pa, so the sort can change along the series. A product can fall back until its by-product leaves, or until a further step uses it up, which is assumed to take a second. An H atom that splits off an arriving molecule on a metal is assumed not to return. The layer is one packing in a small periodic cell, on an ideal slab, and a missing molecule repeats in every cell. A real layer has a range of gaps, and boundaries and dirt, and can spread aside to make room. A co-reactant can also change it, as by hydrolysing a silane's remaining ligands. So these numbers don't say whether a real film grows. No barrier in a layer has been checked against a measurement. Forty cases on layers were searched again, from another seed and with twice the effort. In r²SCAN+rVV10, 76 bound states moved by 0.06 eV on average (5% of the binding), and three were lower by 0.2 to 0.9 eV. 126 reactions' tops moved by 0.15 eV (13% of their mean distance from the gas's level): 12 were lower by 0.2 to 1.3 eV, and 14 higher by 0.2 to 1.0. So the fastest rate at 250 °C moved over a hundredfold on 17 of 75 faces. Both searches share their potentials and their rules for sites, and can miss the same path. These are calculated steps on ideal slabs, and no forecast of whether or where a film grows, even where the methods agree. A rule that we built on such steps called 22 of 50 published cases of selective deposition rightly (44%), where always saying “no selectivity” gets 25."], "members": [{"member": "amorphous SiO₂ with 4.1 OH per nm²", "r²SCAN+rVV10": -0.94, "rev-vdW-DF2": -0.84, "optB88-vdW": -1.17, "HSE06-D3(BJ)": -1.02, "ωB97M-V": -1.05}, {"member": "amorphous Si₃N₄ with 4.3 NH₂ and 4.3 NH per nm²", "r²SCAN+rVV10": -0.92, "rev-vdW-DF2": -0.78, "optB88-vdW": -1.12, "HSE06-D3(BJ)": -0.96, "ωB97M-V": -1.08}, {"member": "bare Cu(111)", "r²SCAN+rVV10": -0.42, "rev-vdW-DF2": -0.37, "optB88-vdW": -0.56}, {"member": "bare W(110)", "r²SCAN+rVV10": -0.55, "rev-vdW-DF2": -0.46, "optB88-vdW": -0.66}]}, {"quantity": "the energy of the fastest reaction's top on the full layer, from the reactants, in eV"}, {"quantity": "the whole precursor's adsorption energy on the layer with one molecule missing, in eV", "methods_and_checks": ["Plane-wave PAW DFT on slabs in the DFT code. Learned potentials proposed the structures, r²SCAN+rVV10 converged them, and any other method is a single point on those. Energies have no zero-point terms. Each member has the fastest of its searched reactions, by transition-state theory at 250 °C and 10 Pa, so the sort can change along the series. A product can fall back until its by-product leaves, or until a further step uses it up, which is assumed to take a second. An H atom that splits off an arriving molecule on a metal is assumed not to return. The layer is one packing in a small periodic cell, on an ideal slab, and a missing molecule repeats in every cell. A real layer has a range of gaps, and boundaries and dirt, and can spread aside to make room. A co-reactant can also change it, as by hydrolysing a silane's remaining ligands. So these numbers don't say whether a real film grows. No barrier in a layer has been checked against a measurement. Forty cases on layers were searched again, from another seed and with twice the effort. In r²SCAN+rVV10, 76 bound states moved by 0.06 eV on average (5% of the binding), and three were lower by 0.2 to 0.9 eV. 126 reactions' tops moved by 0.15 eV (13% of their mean distance from the gas's level): 12 were lower by 0.2 to 1.3 eV, and 14 higher by 0.2 to 1.0. So the fastest rate at 250 °C moved over a hundredfold on 17 of 75 faces. Both searches share their potentials and their rules for sites, and can miss the same path. These are calculated steps on ideal slabs, and no forecast of whether or where a film grows, even where the methods agree. A rule that we built on such steps called 22 of 50 published cases of selective deposition rightly (44%), where always saying “no selectivity” gets 25."], "members": [{"member": "amorphous SiO₂ with 4.1 OH per nm²", "r²SCAN+rVV10": -0.95, "rev-vdW-DF2": -0.88, "optB88-vdW": -1.21, "HSE06-D3(BJ)": -1.09, "ωB97M-V": -1.07}, {"member": "amorphous Si₃N₄ with 4.3 NH₂ and 4.3 NH per nm²", "r²SCAN+rVV10": -1.05, "rev-vdW-DF2": -0.93, "optB88-vdW": -1.25, "HSE06-D3(BJ)": -1.11, "ωB97M-V": -1.2}, {"member": "bare Cu(111)", "r²SCAN+rVV10": -0.68, "rev-vdW-DF2": -0.46, "optB88-vdW": -0.78}, {"member": "bare W(110)", "r²SCAN+rVV10": -0.44, "rev-vdW-DF2": -0.38, "optB88-vdW": -0.56}]}, {"quantity": "the energy of the fastest reaction's top on the layer with one molecule missing, from the reactants, in eV"}]}